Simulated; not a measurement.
{"formula": "Mg4P6N12Te", "space_group": "I-43m", "property": "dielectric response", "method": {"name": "r²SCAN perturbation theory, at 0 K", "program": "dft", "known_error": "In our tests against measurements, in r²SCAN, electronic permittivities of main-group and closed-shell compounds were typically 4% too high (65 crystals), and static ones under 20 were 4% off (85, mostly measured at room temperature)."}, "notes": ["The indices and the reflectance, at normal incidence, hold well below the gap and above the vibrations, and the polarisability is by Clausius and Mossotti's relation.", "Tensors have x along a and y in the plane of a and b, and a Born tensor is that of the atom at its site's listed position, with a row for each direction of the field.", "The listed frequencies are harmonic, at Γ and transverse, with each degenerate set given once. Stability away from Γ wasn't calculated.", "The static permittivity is for a cell that keeps its shape, so it leaves out any part from a piezoelectric strain.", "The values leave out spin–orbit coupling.", "The remaining notes are on the crystal's structure and ground state.", "The gap in r²SCAN is typically 20 to 30% too narrow, by our tests.", "With spin–orbit coupling a gap in r²SCAN is usually too narrow, so it needn't be nearer the real one than the gap without."], "structure": {"cell": {"a": 8.411}, "sites": [["Mg", "8c", 0.1874, 0.1874, 0.1874], ["P", "12d", 0.25, 0.5, 0], ["N", "24g", 0.1451, 0.1451, 0.4256], ["Te", "2a", 0, 0, 0]], "relaxed_in": "r²SCAN", "starting_structure": "a guess, made by putting other elements into another crystal's structure, and relaxing or resizing it with learned potentials"}, "values": {"static_permittivity": 7.77, "electronic_permittivity": 3.88, "ionic_permittivity": 3.89, "refractive_index": 1.97, "principal_refractive_indices": [1.97, 1.97, 1.97], "birefringence": 0.0, "reflectance_below_the_gap": 0.107, "electronic_polarisability_Å3_per_formula_unit": 34.8, "static_permittivity_tensor": [[7.77, 0, 0], [0, 7.77, 0], [0, 0, 7.77]], "electronic_permittivity_tensor": [[3.88, 0, 0], [0, 3.88, 0], [0, 0, 3.88]], "born_charges_e": [{"site": "Mg", "mean": 2.02, "tensor": [[2.02, 0.08, 0.08], [0.08, 2.02, 0.08], [0.08, 0.08, 2.02]]}, {"site": "P", "mean": 3.96, "tensor": [[4.27, 0, 0], [0, 3.8, 0.45], [0, -0.45, 3.8]]}, {"site": "N", "mean": -2.54, "tensor": [[-2.77, 1.06, 0.14], [1.06, -2.77, 0.14], [-0.01, -0.01, -2.08]]}, {"site": "Te", "mean": -1.33}], "infrared_active_frequencies_cm-1": [105, 200, 278, 330, 444, 554, 604, 829, 875, 1036], "permittivity_that_each_adds": [0.07, 0.73, 0.2, 0.42, 0.15, 0.76, 0.28, 0.36, 0.13, 0.79], "other_optical_frequencies_cm-1": [166, 275, 290, 295, 303, 401, 403, 408, 537, 672, 690, 716, 732, 983, 1058, 1153, 1177], "highest_polar_longitudinal_frequency_cm-1": 1169}, "ground_state": {"method": "r²SCAN", "program": "dft", "energy_above_hull_meV_per_atom": 0, "magnetic_order": "none"}, "notes_on_the_results": {"notes": ["Of the 3.89 that the ions add to the mean permittivity, 0.79 comes from the vibration at 1036 cm⁻¹ (kinetic energy 84% N and 16% P), 0.76 from that at 554 cm⁻¹ (50% N and 47% P) and 0.73 from that at 200 cm⁻¹ (68% N, 20% Mg and 11% P). The polar vibrations' mean frequency, weighted by what each adds and taken over inverse squares, is 357 cm⁻¹. That leaves out those under 200 cm⁻¹, which together add only 0.07.", "The lowest optical vibration's kinetic energy is 68% Te, 12% P and 11% Mg, and the highest one's 84% N and 16% P."]}, "run_times": {"this_property": ["r²SCAN DFPT Γ-point phonons, permittivity and Born charges with their ground state (23 atoms, 32 k-points, further k-points of its own for the field's response): 31 s on 16 vCPUs (AMD EPYC)."]}}